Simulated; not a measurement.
{"property": "migration barrier, by several methods", "host": "Ge", "host_structure": "diamond-cubic", "defect": "interstitial Sb", "charge": 1, "unpaired_electrons": 0, "definition": "The highest point of the lowest path that was found on which the guest can travel without end in at least one direction, counted from the defect's lowest form (a form is a relaxed local minimum), at a fixed charge and spin. As for diffusion in equilibrium, the path needn't pass through that form, though a guest that starts there has to get out of it first. The guest may take a host atom's site while that atom stays beside it (within 3.3 Å for the lowest form, unless the path has a lower one, and about 4.7 Å on the way, or 0.3 Å more in the larger cell). It leaves out the energy to form the defect, and any trapping at others. That path is r²SCAN's, for travel in all three dimensions. A rough first look in r²SCAN tried the charges +3, +1, 0 and −1. This one was taken as the lowest of those over part of the gap. It needn't be the stable one at a given Fermi level.", "in_every_method": "The structures are r²SCAN's, in fixed supercells on the host's r²SCAN lattice, and the other methods' values are at those. A method shares the doubts of those that it builds on. There is no zero-point, thermal or spin–orbit term, and the two functionals have no added dispersion term. The values are for supercells with no spin polarisation, and a state with opposite moments on two parts of the defect can be lower. A charged cell has a uniform background, and no correction, which would nearly cancel in a barrier.", "check_against_measurements": "The measured barriers were of guests and vacancies, mostly in silicon, all under 2.1 eV, and none of a halogen. RPA+ and CCSD(T) came no nearer than r²SCAN. The search can miss a lower form or path, which no later method would mend, and a measured barrier can include trapping or be along a harder direction.", "methods": [{"method": "r²SCAN", "program": "dft", "how": "Plane-wave PAW DFT, on the host's r²SCAN lattice, with the supercell fixed and all atoms free. Forms were relaxed from many starts and joined by climbing-image elastic bands, in r²SCAN at 420 eV, in 64 sites with 2×2×2 k-points. The search then went on from its low forms and hops in 216 sites with one mean-value k-point. In all it took 177 relaxations and 114 bands in r²SCAN. r²SCAN's barrier is from single points on the deciding structures, at 520 eV with 2×2×2 k-points. Those runs were made earlier, and aren't among the times below.", "known_error": "It missed 20 measured barriers in covalent semiconductors by 0.11 eV on average (at worst 0.75 too low).", "barrier_eV": 0.8}, {"method": "HSE06", "program": "dft", "how": "r²SCAN's value, plus the change from r²SCAN to HSE06 in self-consistent single points, in 64 sites at 520 eV with 2×2×2 k-points.", "known_error": "It missed 20 measured barriers in covalent semiconductors by 0.14 eV on average (at worst 0.76 too low).", "barrier_eV": 0.91}, {"method": "RPA+ on r²SCAN's orbitals", "program": "dft", "how": "r²SCAN's value, plus the change from r²SCAN to exact exchange with random-phase correlation and a local short-range correction, evaluated once on r²SCAN's orbitals. That is for the whole cell of 64 sites at 500 eV, without the cores' correlation, at the one k-point (½, ½, 0).", "known_error": "It missed 19 measured barriers in covalent semiconductors by 0.11 eV on average (at worst 0.78 too low). Another k-point moved its change by up to 0.24 eV in a test with a small gap, and by 0.03 or less in four others.", "barrier_eV": 0.81, "each_run_with_its_scf": ["38.4 minutes on 32 vCPUs, with 26 GiB", "63.4 minutes on 32 vCPUs, with 26 GiB"]}, {"method": "RPA+ on HSE06's orbitals", "program": "dft", "how": "HSE06's value, plus the change from HSE06 to exact exchange with random-phase correlation and a local short-range correction, evaluated once on HSE06's orbitals. That is for the whole cell of 64 sites at 500 eV, without the cores' correlation, at the one k-point (½, ½, 0).", "known_error": "It missed 20 measured barriers in covalent semiconductors by 0.11 eV on average (at worst 0.77 too low). Other k-points moved its change by up to 0.05 eV in five hops in Si and Ge.", "doubts": ["Some of these results are doubtful; see the notes after them."], "barrier_eV": 0.83, "each_run_with_its_scf": ["40.1 minutes on 32 vCPUs, with 33 GiB", "46.1 minutes on 32 vCPUs, with 33 GiB"], "notes_on_the_results": {"doubts": ["The program warned of gap_may_close, as given below."]}}, {"method": "CCSD(T) embedded in RPA+", "program": "dft", "how": "The value in RPA+ on HSE06's orbitals, plus the change when coupled cluster with singles, doubles and perturbative triples replaces it for a region around the defect, in the same cell and at the same k-point. It keeps about 8 to 11 virtual natural orbitals for each occupied one, with an MP2 correction for more. The rest of the crystal stays in RPA+.", "known_error": "It missed 20 measured barriers in covalent semiconductors by 0.11 eV on average (at worst 0.73 too low). A larger region or more virtual orbitals moved it by up to 0.03 eV in five simple closed-shell hops.", "why_null": "It wasn't run, since a region of whole shells, with all the nearest neighbours of the atoms that change, would have over about 48 occupied orbitals, the limit that was set for these machines' memory.", "barrier_eV": null}], "warnings_in_those_runs": {"gap_may_close": "In an SCF for embedding: The band gap may be spurious or overestimated because this calculation uses exact exchange with too few k-points."}, "structures": {"about": "r²SCAN's places in the smaller cell, in Å, of the atoms near the change, at the minimum and then at the saddle, where like atoms are paired by nearness. The saddle needn't lie beside the minimum, so the arrows needn't show a single hop, and an atom's periodic image may be nearer to the guest than the place that is shown.", "unit_cell_ang": [[5.675, 0.0, 0.0], [0.0, 5.675, 0.0], [0.0, 0.0, 5.675]], "supercell_ang": [[0.0, -11.35, 0.0], [-11.35, 0.0, 0.0], [0.0, 0.0, -11.35]], "atoms": ["Sb 0.00 0.00 0.00 → -1.51 0.20 -0.71", "Ge 2.36 2.33 -2.33 → 1.72 1.60 -1.44", "Ge 2.52 0.51 -0.51 → 0.71 0.43 0.41", "Ge 1.51 -1.54 1.54 → 1.63 -1.49 1.50", "Ge 3.08 2.99 0.12 → 3.06 2.96 0.00", "Ge 0.05 2.87 -2.87 → 0.08 2.82 -2.82", "Ge 3.07 -0.12 -2.98 → 2.97 0.00 -2.83", "Ge -1.45 -1.53 -1.54 → -1.74 -2.02 -1.84", "Ge -1.45 1.54 1.53 → -1.34 1.61 1.64", "Ge -2.78 0.01 -2.89 → -2.92 0.02 -3.07", "Ge 4.43 1.41 1.49 → 4.39 1.43 1.41", "Ge 4.43 -1.49 -1.41 → 4.38 -1.42 -1.42", "Ge 1.43 4.33 -4.33 → 1.50 4.24 -4.25", "Ge 4.40 4.33 -1.47 → 4.37 4.33 -1.45", "Ge 4.40 1.47 -4.33 → 4.36 1.43 -4.26", "Ge -2.78 2.89 -0.01 → -2.79 2.90 0.03", "Ge -4.15 1.42 -1.42 → -4.21 1.48 -1.46"]}, "run_times": ["r²SCAN single point, in the DFT code, 2 runs (65 atoms): 33 to 34 s each on 16 vCPUs (AMD EPYC).", "HSE06 single point, in the DFT code, 2 runs (65 atoms): 190 to 232 s each on 16 vCPUs (AMD EPYC, Intel Xeon).", "RPA+ single point on r²SCAN's orbitals, in the DFT code, 2 runs (65 atoms): 2,306 to 3,806 s each on 32 vCPUs (AMD EPYC).", "RPA+ single point on HSE06's orbitals, in the DFT code, 2 runs (65 atoms): 2,410 to 2,767 s each on 32 vCPUs (AMD EPYC)."]}